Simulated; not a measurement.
{"material": "P6₃/mmc Er(10-10) on Pnma InSbS₃(001)", "family": "metals on semiconductors and insulators", "design": {"substrate": "InSbS3", "film": "Er", "fit": 1}, "method": "Our DFT code. r²SCAN+rVV10 with PAW at 480 eV and a dipole correction, on two stoichiometric slabs that meet at one interface, in vacuum. A metal's slab is about 12 Å thick, and another's about 18 to 22 Å, or less in the densest crystals. The learned potential PET-MAD, with D3, thins the strained film, relaxes each slab's far face, and searches the placings of a few stored endings. It moves a magnetic metal, and some other magnets, only as a whole, and those thin as a usual metal does. For up to three pairs of endings, DFT then relaxes up to 6 Å on each side of the interface, with the rest of the film rigid, and the same atoms of each slab alone. The values are those of the pair with the highest work of separation less the cost of its two cuts, which is the potential's less what the bare slabs gain in DFT. Band edges are the unstrained bulk crystals' in HSE06, plus spin–orbit shifts from r²SCAN in VASP where an element is as heavy as Cu (in a magnet, only with Se, Br, Te or I). They are lined up by the atoms' potentials in each slab's middle, and followed to the interface along any field there. Where a metal's carriers enter r²SCAN's own bands, they are read just behind the relaxed atoms. The crystals were relaxed once beforehand in VASP's r²SCAN+rVV10, and PET-MAD ranked their faces.", "check_against_measurements": {"summary": "The barriers were compared with published measurements on 249 pairs, whatever face was measured and with a pair's two barriers related by its measured gap, and were 0.45 eV off for electrons and 0.53 for holes (root mean square), with the largest misses on wide gaps. Their differences between two substrates under one metal beat predicting none, though for electrons only narrowly without the gaps of over 5 eV, but those between two metals on one substrate didn't: they were 0.44 eV off against 0.38, though 70% of those measured at 0.2 eV or more had the right sign. The works were compared with those of 62 pairs, mostly from liquid drops on ceramics or glass and then raised by 28% (the median by which the solid metals' calculated surface energies exceed their liquids' measured surface tensions), and were 0.76 J/m² too high on average, most of all on nitrides, SiC and diamond, and their differences were worse than predicting none (1.04 against 0.54 J/m²). The dipole is unchecked. Where two metals' barriers were calculated to differ by 0.65 eV or more, the measured difference was typically a third of that, so a ranking of metals is the calculation's, and may not hold in real contacts. The 25 electron barriers that were calculated at 0.6 eV or less, with 1.5 eV or more for holes, were 0.5 eV too low on average. About a fifth of the library was added after this comparison: most of its magnets, ordered alloys and semimetals, every crystal of over 24 atoms, and those with Pr, Nd or a noble gas. Eleven electron barriers with those metals, seven of them Cr's, were then 0.77 eV off, or 0.43 without Cr on BN, which was 2.2 eV too low. Three more were stopped unfinished.", "properties": {"electron barrier": {"bar": "missed, with an error in a change of substrate of 0.63 eV, against a bar of 0.40 and 1.31 for predicting no change", "least_change_taken_as_resolved": "0.65 eV"}, "hole barrier": {"bar": "missed, with an error in a change of substrate of 0.80 eV, against a bar of 0.40 and 1.71 for predicting no change", "least_change_taken_as_resolved": "0.8 eV"}}, "failed": {"a barrier's change between two metals on one substrate": "an error of 0.44 eV, against a bar of 0.40 and 0.38 for predicting no change", "work of separation": "an error in a change of 1.04 J/m², against a bar of 0.45 and 0.54 for predicting no change"}}, "known_limit": "Against measurements of liquid metals on crystals with a gap, this method's works of separation did worse than predicting no change. They are those of ideal, clean faces, and can be many times the measured ones, above all on diamond, SiC and nitrides. Where our DFT code holds a lanthanide's 4f shell in the core, it uses pslibrary's PAW files with an added f projector. That projector was set by agreement with VASP, so a repeat in VASP isn't wholly independent.", "no_result": "In the learned potential PET-MAD the two crystals' atoms mix at once, so the search found no abrupt interface.", "run_times": ["r²SCAN+rVV10 potentials and edges of a bulk crystal in our DFT code (20 atoms): 7 s on 16 vCPUs (Intel Xeon).", "HSE06 band edges of a bulk crystal in our DFT code (20 atoms): 15 s on 16 vCPUs (AMD EPYC)."]}